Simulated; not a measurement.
{"reaction": "Nb((CH3)3CN)(N(CH3)2)3 + BCl3 → Nb(BCl2NC(CH3)3)(N(CH3)2)3Cl", "what": "Addition in the gas: the B–Cl bond of BCl3 adds across Nb=(CH3)3CN, with Cl going to Nb.", "abbreviations": {"(CH3)3CN": "tert-butylimido, bound by N"}, "about": "One reaction of two uncharged molecules in the gas. The first is a precursor for atomic layer or chemical vapour deposition, a fragment of one or the product of its earlier exchanges, and the other a co-reactant, etchant, by-product or radical that it may meet. Such reactions run where doses overlap, and are only analogues of those on a surface. The reaction was listed by rule, so the same pair may react faster in another way, and its molecules may never have been made. Each is taken as a monomer, though some, such as BH3 and many of Al's, dimerise. Formulas show which atoms are joined, and no multiple bonds.", "method": {"program": "PySCF 2.15.1, in Gaussian basis sets with density fitting. Elements beyond Kr have scalar-relativistic core potentials, and lighter ones no relativity.", "search": "The learned potential OrbMol-v2 searched each molecule's shapes, conformers and spins. It sought the path from random guesses with the bonds half made, and by drawing the free molecules together, and followed each saddle down on both sides. Isomers of one complex are taken to interconvert freely.", "structures": "The lowest few forms of each molecule and the lowest path's saddles were relaxed in ωB97X-D3(BJ), in def2-TZVP with def2-SVP on C and H. So were that path's intermediates, and the reactants' complex and the deepest one where the potential binds them by over 34 kJ/mol, in one whole spin. That functional also gave the harmonic vibrations (by finite differences), the dipoles, the Mayer bond orders and the Hirshfeld charges, whose free atoms are spherical, spin-restricted Hartree–Fock ones.", "energies": "Single points on those structures in def2-TZVPD, with no counterpoise correction. ωB97M-V is the main method, and each molecule has the spin that is lowest in it. Open shells are unrestricted, and so is a singlet saddle, pair's complex or molecule with a partly filled d shell, where ωB97X-D3(BJ) finds that lower. Those states were tested for stability only in that functional, from which the others start. The d⁰ molecules of Cr, Ru and Os were tested too, unless a doubt says otherwise, but are taken as open shells only where all four functionals prefer that by 8 kJ/mol or more, since exact exchange favours it. Other singlet molecules are restricted and untested. r²SCAN has no exact exchange, and usually puts barriers too low. Spin–orbit coupling is left out, but for the levels of free O, OH and halogen atoms, which are from separate first-order PBE0 runs in our DFT code.", "thermal_terms": "Ideal gases at 1 bar, of rigid rotors with unscaled harmonic vibrations, each in one conformer. The entropy of modes under about 100 cm⁻¹ is damped by Grimme's formula. All the methods share these terms.", "rates": "Transition-state theory from the free reactants over each saddle, with Eckart's tunnelling. That is in series with their meeting, as hard spheres 5 Å across, and with the products' parting, by detailed balance with such a meeting (or for a single product, with its falling apart at kT/h). They're forward rates, in the limit of high pressure, with any complex in a steady state. An error of 10 kJ/mol changes one eightfold at 300 °C. The shared entropies' error can be tenfold too, and isn't in the spread."}, "known_errors": ["Against measurements on small molecules, ωB97M-V missed three of our five marks. Its reaction enthalpies are off by 7 kJ/mol on average (8%) in 27 cases with no transition metal, which passed, and by 20 (24%) in 14 with one, which missed. Its 16 rates of abstraction are off threefold on average, which passed. Its 12 other rates are off twentyfold, and their changes between like cases by 106%, which missed. The worst are its only two of transition metals: Ti(NMe2)4 with NH3 is ten million times too slow, for no known reason, and Fe(CO)4 with H2, which changes spin, 20,000 times too fast. Its 20 activation energies are off by 7 kJ/mol (42%), which missed. In that order CCSD(T), which lacks that Ti case, is off by 6%, 16%, elevenfold, eightfold and 21%. Four more cases have no calculated rate. Nearly all the rates are of silanes and germanes, and none is of Mo, W, Ru, Rh or Ir, nor of an exchange between centres, a silylation, an addition to an oxo or a transfer of O.", "In 47 random cases with a rate, most of them small, a separate search from other random starts gave one over ten times higher in 1 (2%), by 300,000 times, and over ten times lower in 2.", "DFT refines only the potential's lowest saddle for a stage, unless that fails. "], "molecules": {"Nb((CH3)3CN)(N(CH3)2)3": {"spin": "singlet", "charges_e": ["Nb +0.78"], "dipole_D": 0.88, "symmetry_number": 3}, "BCl3": {"spin": "singlet", "reacting_bonds": ["B–Cl 1.74 Å, order 1.33"], "charges_e": ["B +0.16"], "dipole_D": 0.0, "symmetry_number": 6}, "Nb(BCl2NC(CH3)3)(N(CH3)2)3Cl": {"spin": "singlet", "reacting_bonds": ["Nb–Cl 2.46 Å, order 1.04", "B–N 1.36 Å, order 1.56"], "charges_e": ["Nb +0.81", "B +0.14"], "dipole_D": 6.06, "symmetry_number": 1}}, "the_parted_bond_in_the_product": "B–Cl 3.58 Å, order 0.00", "reaction_enthalpy_at_298_K_kJ_mol": {"ωB97M-V": -153.2, "PW6B95-D3(BJ)": -157.5, "PBE0-D3(BJ)": -145.3, "r²SCAN-D4": -151.6, "range": "12.2 kJ/mol, 8% of their mean size", "signs": "agree"}, "of_which_zero_point_kJ_mol": 15.2, "reaction_entropy_at_298_K_J_mol_K": -204.1, "ωB97M-V_reaction_free_energy_at_1_bar_kJ_mol": {"100 °C": -77.1, "200 °C": -57.2, "300 °C": -37.5, "400 °C": -18.1}, "paths": [{"whole_spin": "singlet", "tries": 444, "path": "The lowest found. A lower one may exist.", "stages": [{"saddle_between": "the reactants' complex and an intermediate with both the old and the new bonds, by descents on the potential, whose saddle is like this one", "imaginary_mode_cm-1": "133i", "enthalpy_over_the_free_reactants_at_298_K_kJ_mol": {"ωB97M-V": -8.5, "PW6B95-D3(BJ)": -7.0, "PBE0-D3(BJ)": -5.5, "r²SCAN-D4": -5.3, "range": "3.2 kJ/mol, of values near zero", "signs": "agree"}, "of_which_zero_point_kJ_mol": 4.0, "entropy_at_298_K_J_mol_K": -185.7, "parting": ["B–Cl 1.76 Å, order 1.19"], "forming": ["Nb–Cl 3.26 Å, order 0.16", "B–N 2.65 Å, order 0.11"], "charge_on_the_first_reactants_atoms_e": -0.02, "structure_Å": "Nb 0.00 0.00 0.00; C 0.73 2.10 -3.62; H 1.42 2.13 -4.47; H 0.89 3.00 -3.01; H -0.30 2.13 -4.02; C 0.98 0.83 -2.80; C 0.74 -0.42 -3.66; H -0.31 -0.45 -4.00; H 0.94 -1.33 -3.08; H 1.39 -0.42 -4.55; C 2.44 0.85 -2.32; H 2.61 1.69 -1.64; H 3.13 0.95 -3.18; H 2.69 -0.08 -1.79; N 0.10 0.76 -1.62; C -1.49 -2.30 1.12; H -2.52 -2.17 1.50; H -0.79 -2.01 1.92; H -1.33 -3.38 0.95; N -1.25 -1.54 -0.09; C -2.08 -1.98 -1.19; H -1.86 -1.40 -2.09; H -1.90 -3.05 -1.41; H -3.16 -1.86 -0.96; C 2.05 -2.23 -0.03; H 1.18 -2.71 -0.50; H 2.87 -2.19 -0.77; H 2.40 -2.89 0.80; N 1.70 -0.91 0.47; C 2.81 -0.27 1.15; H 2.51 0.71 1.54; H 3.18 -0.88 2.00; H 3.67 -0.11 0.46; C -0.15 2.85 1.22; H -1.15 3.28 1.41; H 0.15 3.11 0.20; H 0.56 3.32 1.93; N -0.15 1.41 1.39; C -0.50 1.01 2.74; H 0.22 1.42 3.48; H -1.51 1.35 3.03; H -0.47 -0.09 2.85; Cl -2.71 1.01 -3.33; B -2.31 1.85 -1.84; Cl -1.78 3.51 -1.90; Cl -2.99 1.25 -0.34"}, {"saddle_between": "an intermediate with both the old and the new bonds and the product, by descents on the potential, whose saddle is like this one", "imaginary_mode_cm-1": "130i", "enthalpy_over_the_free_reactants_at_298_K_kJ_mol": {"ωB97M-V": -98.9, "PW6B95-D3(BJ)": -104.8, "PBE0-D3(BJ)": -97.4, "r²SCAN-D4": -99.0, "range": "7.4 kJ/mol, 7% of their mean size", "signs": "agree"}, "of_which_zero_point_kJ_mol": 10.0, "entropy_at_298_K_J_mol_K": -210.4, "parting": ["B–Cl 2.13 Å, order 0.63"], "forming": ["Nb–Cl 2.68 Å, order 0.60", "B–N 1.45 Å, order 1.15"], "other_bonds_between_the_two": ["Nb–Cl 2.81 Å, order 0.44"], "charge_on_the_first_reactants_atoms_e": 0.26, "structure_Å": "Nb 0.00 0.00 0.00; C -2.76 0.38 2.93; H -3.46 1.05 3.44; H -1.74 0.59 3.29; H -3.01 -0.66 3.20; C -2.83 0.59 1.41; C -2.51 2.05 1.09; H -3.27 2.71 1.53; H -1.53 2.34 1.51; H -2.48 2.23 0.01; C -4.25 0.29 0.90; H -4.32 0.47 -0.19; H -4.54 -0.75 1.10; H -4.98 0.95 1.39; N -1.87 -0.29 0.71; C 0.91 1.37 2.51; H 0.56 0.40 2.90; H 1.98 1.49 2.79; H 0.34 2.17 3.01; N 0.75 1.44 1.07; C 1.24 2.70 0.52; H 1.11 2.74 -0.56; H 0.69 3.56 0.97; H 2.31 2.84 0.75; C -1.75 0.88 -2.31; H -2.50 0.53 -1.59; H -1.81 0.25 -3.21; H -1.98 1.92 -2.60; N -0.42 0.80 -1.73; C 0.60 1.19 -2.70; H 0.47 2.25 -2.98; H 0.51 0.59 -3.62; H 1.61 1.06 -2.28; C 2.87 -0.92 0.30; H 2.83 -0.15 1.08; H 3.82 -0.79 -0.26; H 2.91 -1.91 0.80; N 1.73 -0.81 -0.60; C 1.83 -1.80 -1.67; H 2.80 -1.70 -2.18; H 1.75 -2.83 -1.28; H 1.04 -1.65 -2.41; Cl -2.97 -2.83 1.59; B -1.80 -1.73 0.81; Cl -1.23 -2.37 -0.89; Cl 0.07 -1.96 1.82"}], "lowest_complexes_found": [{"what": "the reactants' complex", "enthalpy_over_the_free_reactants_at_298_K_kJ_mol": {"ωB97M-V": -184.6, "PW6B95-D3(BJ)": -184.7, "PBE0-D3(BJ)": -178.4, "r²SCAN-D4": -169.3, "range": "15.4 kJ/mol, 9% of their mean size", "signs": "agree"}, "entropy_at_298_K_J_mol_K": -205.6, "parting": ["B–Cl 1.89 Å, order 0.95"], "forming": ["Nb–Cl 2.78 Å, order 0.40", "B–N 3.90 Å, order 0.00"], "other_bonds_between_the_two": ["Nb–Cl 2.90 Å, order 0.33", "N–B 1.53 Å, order 0.95"], "charge_on_the_first_reactants_atoms_e": 0.2}, {"what": "an intermediate with both the old and the new bonds", "enthalpy_over_the_free_reactants_at_298_K_kJ_mol": {"ωB97M-V": -137.9, "PW6B95-D3(BJ)": -136.5, "PBE0-D3(BJ)": -138.1, "r²SCAN-D4": -134.7, "range": "3.4 kJ/mol, 2% of their mean size", "signs": "agree"}, "entropy_at_298_K_J_mol_K": -204.6, "parting": ["B–Cl 1.97 Å, order 0.74"], "forming": ["Nb–Cl 2.62 Å, order 0.62", "B–N 1.50 Å, order 0.99"], "charge_on_the_first_reactants_atoms_e": 0.33}]}], "rates": {"°C": [100, 200, 300, 400], "log10_rate_constant_cm3_per_molecule_and_s": {"ωB97M-V": [-15.0, -15.1, -15.2, -15.2], "PW6B95-D3(BJ)": [-15.2, -15.3, -15.3, -15.3], "PBE0-D3(BJ)": [-15.4, -15.4, -15.4, -15.4], "r²SCAN-D4": [-15.4, -15.5, -15.5, -15.4], "range": [0.4, 0.4, 0.3, 0.2]}, "ωB97M-V_log10_chance_per_collision": [-5.4, -5.6, -5.6, -5.7], "ωB97M-V_limited_at_300_°C_by": "a saddle", "ωB97M-V_tunnelling_factor_at_the_highest_saddle": [1.0, 1.0, 1.0, 1.0]}, "doubts": ["A single product has to lose its energy in collisions, so at a reactor's low pressure the rate can be far lower, or the product may fall apart in another way.", "Some of these results are doubtful; see the notes after them."], "notes_on_the_results": {"doubts": ["In ωB97X-D3(BJ) Nb(BCl2NC(CH3)3)(N(CH3)2)3Cl has a singlet form at least 91 kJ/mol lower, in which a new B–N bond has formed, so it may not last.", "Its highest saddle lies below the free reactants in electronic energy, where transition-state theory overstates the rate. No barrier was sought on the way into the complex before it."]}, "run_times": ["search over shapes, conformers and spins, with the learned potential OrbMol-v2, 2 runs (42 to 46 atoms): 233 to 421 s each on 16 vCPUs (AMD EPYC).", "ωB97X-D3(BJ) relaxations and vibrations, and single points in four functionals, in PySCF, 2 runs (42 to 46 atoms): 8,097 to 23,574 s each on 32 vCPUs (AMD EPYC).", "search over shapes, conformers and spins, with the learned potential OrbMol-v2 (4 atoms): 11 s on 4 vCPUs (AMD EPYC).", "ωB97X-D3(BJ) relaxations and vibrations, and single points in four functionals, in PySCF (4 atoms): 66 s on 4 vCPUs (AMD EPYC).", "search for a reaction's path, with the learned potential OrbMol-v2 (46 atoms): 5,198 s on 16 vCPUs (AMD EPYC).", "ωB97X-D3(BJ) saddle search and vibrations, and single points in four functionals, in PySCF, 2 runs (46 atoms): 15,801 to 22,354 s each on 32 vCPUs (AMD EPYC, Intel Xeon).", "ωB97X-D3(BJ) relaxation of a complex, its vibrations, and single points in four functionals, in PySCF, 2 runs (46 atoms): 21,037 to 22,127 s each on 32 vCPUs (AMD EPYC, Intel Xeon).", "search for a reaction's path, with the learned potential OrbMol-v2 (46 atoms): 7,094 s on 32 vCPUs (AMD EPYC)."]}